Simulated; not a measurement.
{"series": "Pairs of a vacancy of As with a defect on a site of As in zinc-blende AlAs, at the charge 0", "what_changes": "the partner", "about": "These values are gathered from the members' own records, and the series may have further members that aren't given here. A pair of members is compared in the methods that have both. The methods disagree on it if two put it in opposite orders, each by more than any stated margin, and it's otherwise too close to tell if one is within that margin. Signs are counted likewise. A percentage is null where the mean size is within the margin. Agreement between methods doesn't show that they're right.", "quantities": [{"quantity": "the relaxation volume, in Å³", "methods_and_checks": ["Plane-wave PAW DFT, from supercells' stresses, with each method on its own lattice. Against measurements, and as a share of their mean size, HSE06 missed the volumes of 12 dopants in Si, Ge, GaAs and diamond by 20% on average, the pressure shifts of 16 levels in Si, Ge, GaAs and InP by 19%, and the traceless dipoles of 6 defects in Si and diamond by 26%, with every clear sign right. Most of those levels' shifts are largely the band's own. No other host was checked, and so no oxide or nitride."], "members": [{"member": "C on a site of As", "HSE06": -41.1, "DD-r²SCAN": -39.5, "r²SCAN": -39.7}, {"member": "Te on a site of As", "HSE06": -13.4, "DD-r²SCAN": -12.0, "r²SCAN": -11.9}], "agreement": {"margin": 0.7, "all methods": {"on_each_member's_sign": {"agree": 2, "disagree": 0}, "on_each_pair's_order": {"agree": 1, "disagree": 0}}, "DD-r²SCAN against HSE06": {"on_each_member's_sign": {"agree": 2, "disagree": 0}, "on_each_pair's_order": {"agree": 1, "disagree": 0}, "mean_difference": 1.5, "mean_absolute_difference_as_percent_of_the_mean_size": 5.5, "mean_absolute_difference_in_changes_between_members_as_percent_of_their_mean_size": 0.7}, "r²SCAN against HSE06": {"on_each_member's_sign": {"agree": 2, "disagree": 0}, "on_each_pair's_order": {"agree": 1, "disagree": 0}, "mean_difference": 1.45, "mean_absolute_difference_as_percent_of_the_mean_size": 5.3, "mean_absolute_difference_in_changes_between_members_as_percent_of_their_mean_size": 0.4}}}]}